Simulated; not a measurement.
{"property": "nucleation of a metal on a surface: a small cluster, flat against heaped", "metal": "Al", "atoms": 3, "substrate": "bare RuAl(110)", "series": ["Al clusters on bare RuAl(110), by the number of atoms", "Clusters of 3 atoms on bare RuAl(110), by the metal", "Clusters of 3 Al atoms, by the substrate"], "slab": "The slab was cut from the bulk crystal, with 4 atomic layers. The lowest 2 are held at the bulk's places. Its cell has 64 atoms. In r²SCAN+rVV10 this slab is slightly lower with weak magnetic moments, which may be an artefact of the functional.", "method": "Plane-wave PAW DFT, with a dipole correction, a 3×3 k-mesh and 0.15 eV of Gaussian smearing, from which the energies are extrapolated to none. PBEsol (cutoff 420 eV) chose the structures. r²SCAN+rVV10 (450 eV) and RPBE (420 eV) relaxed those again wherever they give a value, with no wider search. All are on r²SCAN+rVV10's lattice. In the DFT code each final energy had a search for lower electronic states with collinear spins, which doesn't try every magnetic order. There is no spin–orbit, zero-point or thermal term, and no vibrations were calculated. The free atom is in each method's lowest state, which needn't be the real atom's.", "search": "The learned potentials PET-MAD-S v1.6.0 and PET-OMat-S v1.0.0 (with D3) and a third one relaxed 370 random, grown and altered starts, and any that split or came within 4.3 Å of its periodic image was dropped. PBEsol at 420 eV on a 2×2 k-mesh shifted off Γ began to relax 10 of their low structures, and went on with 3, of which 2 had the full settings. A potential also chose some of the relaxations' steps, but every structure here ends on DFT's own forces (at most 0.06 eV/Å, or 0.08 in the other relaxed methods).", "definitions": "A cluster is heaped if an atom sits on top of others, or stands over 1.2 Å above one and clearly further from the slab, so an upright one counts. Any other is called flat, and can be tilted, puckered or even three-dimensional. Either may be a saddle. One under which a bond of the slab has parted counts apart, as reacted. Reactions, alloying and defects weren't searched for. But for their difference, the energies are of the lower of flat and heaped, and a positive binding is a gain.", "known_errors": "This method missed our own marks against measurements. In r²SCAN+rVV10, dimers' binding on metals had a median error of 47% (0.09 eV; always guessing the measured median gives 34%), too strong in 6 of 14, with the right sign in 10 of 11 changes over 0.1 eV. Lone atoms' binding, nearly all on metals, had a median error of 26% (0.53 eV; always guessing the measured median gives 15%), too strong in 21 of 26, with the right sign in 48 of 62 changes over 0.1 eV. Whether the flat cluster of six is the lower gave the observed wetting in 50 of 59 pairs, and wrongly said 'wets' in 9 and 'does not wet' in 0, while guessing that metals alone are wetted gets 50. No nitride, silica or passivated face was among these. A search of twice the effort from another seed, on 25 random pairs of this sort, ended over 0.1 eV lower for 8 of 129 structures and as much higher for 1 (by at most 1.2 eV, or 11% of that one's binding against free atoms). It found 6 forms that the first hadn't, and missed 3. With a denser mesh (and a metal one layer thicker) or a wider sheet, the binding per atom of 12 clusters of four against free atoms moved by at most 0.09 eV (2%). Heaped less flat moved by at most 0.11 eV (10% of its mean size), but for one case whose new search missed the lowest heap, by 2.0 eV.", "doubts": ["Some of these results are doubtful; see the notes after them."], "energies_eV": {"heaped less flat, for the whole cluster (positive if flat is lower)": {"PBEsol": 1.86, "r²SCAN+rVV10": 1.9, "RPBE": 1.46}, "binding per atom, against lone adatoms": {"PBEsol": 0.01, "r²SCAN+rVV10": 0.04, "RPBE": 0.03}, "binding of the last atom, against a lone adatom": {"PBEsol": 0.01, "r²SCAN+rVV10": 0.06, "RPBE": 0.03}, "energy per atom over the bulk metal": {"PBEsol": -0.79, "r²SCAN+rVV10": -0.84, "RPBE": -0.64}, "binding per atom, against free atoms": {"PBEsol": 4.6, "r²SCAN+rVV10": 4.58, "RPBE": 3.8}}, "agreement_on_the_sign": {"heaped less flat, for the whole cluster (positive if flat is lower)": "all 3 methods agree", "binding per atom, against lone adatoms": "too close to tell, as a value is within 0.04 eV of zero"}, "structures_in_PBEsol": {"surface_cell_ang": [[11.91, 0.0], [-5.95, 8.42]], "flat": {"shape": "a line", "raised_atoms": 0, "distances_between_neighbours_ang": [3.05, 3.05], "each_atom's_nearest_in_the_slab_ang": ["Ru 2.37, Ru 2.42", "Ru 2.39, Ru 2.39", "Ru 2.37, Ru 2.42"], "heights_over_the_clean_slab's_highest_atom_but_H_ang": [1.9, 1.92, 1.9], "largest_move_of_a_slab_atom_but_H_ang": 0.08, "bader_charge_e": 3.0, "atoms'_Hirshfeld_moments_muB": [0.0, 0.0, 0.0], "moment_of_the_cell_muB": 0.0, "work_function_eV": 4.1, "binding_within_the_cluster_lifted_off_and_frozen_eV": 3.17, "binding_of_that_frozen_cluster_to_the_slab_eV": 10.61, "distance_to_its_periodic_image_ang": 5.8, "atoms_from_its_middle_ang": ["Al -3.05 0.00 -0.01", "Al 0.00 0.00 0.01", "Al 3.05 0.00 -0.01"], "nearest_slab_atoms_ang": ["Ru 4.51 0.00 -1.87", "Ru -4.51 0.00 -1.87", "Ru -1.48 0.00 -1.86", "Ru 1.48 0.00 -1.86", "Al 3.00 -2.12 -1.93", "Al -3.00 2.12 -1.93", "Al -3.00 -2.12 -1.93", "Al 3.00 2.12 -1.93", "Al 0.00 -2.14 -1.94", "Al 0.00 2.14 -1.94"]}, "heaped": {"shape": "planar", "raised_atoms": 1, "distances_between_neighbours_ang": [2.57, 2.57], "each_atom's_nearest_in_the_slab_ang": ["Ru 2.35, Ru 2.50", "Ru 2.35, Ru 2.50", "Ru 3.54"], "heights_over_the_clean_slab's_highest_atom_but_H_ang": [1.91, 1.91, 3.73], "largest_move_of_a_slab_atom_but_H_ang": 0.22, "bader_charge_e": 2.02, "atoms'_Hirshfeld_moments_muB": [0.0, 0.0, 0.0], "moment_of_the_cell_muB": 0.0, "work_function_eV": 4.23, "binding_within_the_cluster_lifted_off_and_frozen_eV": 4.06, "binding_of_that_frozen_cluster_to_the_slab_eV": 7.87, "distance_to_its_periodic_image_ang": 8.3, "atoms_from_its_middle_ang": ["Al 1.81 -0.01 -0.61", "Al -1.81 -0.01 -0.61", "Al 0.00 0.02 1.21"], "nearest_slab_atoms_ang": ["Ru -3.10 -0.02 -2.56", "Ru 3.10 -0.02 -2.56", "Ru 0.00 -0.01 -2.33", "Al -1.52 2.08 -2.52", "Al 1.52 2.08 -2.53", "Al 1.52 -2.11 -2.52", "Al -1.52 -2.11 -2.52"]}}, "lone_adatom": {"binding_against_the_free_atom_eV": {"PBEsol": 4.59, "r²SCAN+rVV10": 4.54, "RPBE": 3.77}, "in_PBEsol": {"each_atom's_nearest_in_the_slab_ang": ["Ru 2.39, Ru 2.39"], "heights_over_the_clean_slab's_highest_atom_but_H_ang": [1.83], "largest_move_of_a_slab_atom_but_H_ang": 0.08, "bader_charge_e": 0.98, "atoms'_Hirshfeld_moments_muB": [0.0], "moment_of_the_cell_muB": 0.0, "work_function_eV": 4.56}}, "free_atom's_unpaired_electrons": {"PBEsol": 1.0, "r²SCAN+rVV10": 1.0, "RPBE": 1.0}, "bulk_metal_cohesive_energy_eV": {"PBEsol": 3.81, "r²SCAN+rVV10": 3.74, "RPBE": 3.16}, "clean_slab_in_PBEsol": {"work_function_eV": 4.78}, "other_runs": "Those of the lone adatom, the clean slab and the other references are in this pair's record of two atoms, and each smaller cluster's in its own.", "notes_on_the_results": {"doubts": ["The program questioned the state or energy of the lone adatom in r²SCAN+rVV10 (unconfirmed_state), the flat cluster in r²SCAN+rVV10 (unconfirmed_state), the heaped cluster in r²SCAN+rVV10 (unconfirmed_state) and the clean slab in r²SCAN+rVV10 (lower_energy_magnetic_state).", "The clean slab is magnetic in r²SCAN+rVV10, which may be an artefact, and the energies there include whatever of that magnetism the metal quenches."]}, "run_times": ["relaxations with a learned potential, and not DFT, 3 runs (67 atoms): 3 to 12 s each on one shared H100.", "search for a cluster's structures on the learned potential PET-MAD-S v1.6.0 (67 atoms): 216 s on 8 vCPUs (Intel Xeon).", "search for a cluster's structures on the learned potential PET-OMat-S v1.0.0 (67 atoms): 290 s on 8 vCPUs (AMD EPYC).", "PBEsol points of a first look at a cluster, in the DFT code, 6 runs (67 atoms): 9 to 10 s each on one H100.", "PBEsol points of a first look at a cluster (first steps chosen on PET-OMat-S v1.0.0, corrected to them), in the DFT code, 3 runs (67 atoms): 14 to 17 s each on one H100.", "PBEsol points of a first look at a cluster (first steps chosen on PET-MAD-S v1.6.0, corrected to them), in the DFT code (67 atoms): 21 s on one H100.", "PBEsol points that relax a cluster (first steps chosen on PET-OMat-S v1.0.0, corrected to them), in the DFT code (67 atoms): 23 s on one H100.", "PBEsol points that relax a cluster, with the search for lower states (first steps chosen on PET-OMat-S v1.0.0, corrected to them), in the DFT code (67 atoms): 24 s on one H100.", "PBEsol points that relax a cluster, with the search for lower states, in the DFT code (67 atoms): 16 s on one H100.", "r²SCAN+rVV10 points that relax a cluster, with the search for lower states (first steps chosen on PET-OMat-S v1.0.0, corrected to them), in the DFT code (67 atoms): 52 s on one H100.", "RPBE points that relax a cluster, with the search for lower states (first steps chosen on PET-OMat-S v1.0.0, corrected to them), in the DFT code (67 atoms): 23 s on one H100.", "PBEsol single points of a cluster lifted off its slab, with the search for lower states, in the DFT code, 2 runs (3 atoms): 10 to 11 s each on one H100.", "r²SCAN+rVV10 points that relax a cluster, with the search for lower states, in the DFT code (67 atoms): 58 s on one H100.", "RPBE points that relax a cluster, with the search for lower states, in the DFT code (67 atoms): 21 s on one H100."]}